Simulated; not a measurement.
{"title": "Ordered monolayers of R–PO(OH)₂ (R = undecyl) on bare TiN(100)", "method": "Plane-wave PAW DFT in VASP 6.6.1, at 0 K with no vibrations. rev-vdW-DF2 relaxed the structures, and r²SCAN+rVV10, optB88-vdW and BEEF-vdW are single points on those. The three vdW-DFs use VASP's recommended PAW datasets at 500 eV, and r²SCAN+rVV10 harder ones at 600 eV. The single points have real-space projectors, a dipole correction and on a metal a finer mesh of k-points than the relaxations. Smearing is Gaussian, of 0.15 eV on a metal and otherwise 0.03, and energies are extrapolated to none. At each density, rigid molecules with extended chains were packed from random starts, the learned potential PET-MAD-S with D3 relaxed and varied the best of those, and DFT relaxed the lowest few. The free molecule is the lowest of up to four conformers, with its chain extended. A second search on the potential began from the lowest arrangements of the heads and their protons that it had found with ethyl tails.", "known_errors": "This kind of calculation missed our marks against measured monolayers, each of which was compared at its measured density, or else at the one with the lowest energy per molecule. For 33 layers the change of work function was off by 0.5 to 0.6 eV (69 to 87%, by the functional), mostly too negative, which is about as poor as guessing one value. Only 8 of those were measured from a clean face, and there rev-vdW-DF2 was off by 0.4 eV (56%). The tilts of 22 were off by 23° (109%), mostly too large. The thicknesses of 13 were off by 18%, and the densities of 18 by 19%, both mostly too small. The energies are unchecked. A second, harder search of 55 random layers found a packing over 0.1 eV lower for 3 of them, by up to 0.3 eV (16%). It moved their changes of work function, which depend strongly on the packing, by about 0.14 eV (12%) on average, and by up to 1.6 eV. Finer k-points moved 16 layers' energies by at most 0.02 eV (0.3% on average). The layer is a perfect crystal with at most three molecules in its cell, on a flat face. So small a cell can space the heads unevenly, which overstates a layer's crowding. A real layer has disordered chains, domains and pinholes, and may rebuild the face, as thiolates do on Cu, Ag and Au by binding adatoms. The search started from the stated form of the head, with acidic protons free to move, so another form may be lower. No barrier to forming the layer, or to its falling apart, was calculated. The energies leave out the entropy that a gas loses on binding, and any solvent, so they don't by themselves say which density forms. ", "face": {"name": "bare TiN(100)", "made": "The slab was cut from the bulk crystal, with 4 atomic layers. The lowest 2 are held at the bulk's places. It keeps the lattice constants of r²SCAN+rVV10, and was relaxed again in each layer's own cell."}, "molecule": {"formula": "C₁₁H₂₅O₃P", "smiles": "OP(=O)(O)CCCCCCCCCCC", "R": "undecyl"}, "equation": "R–PO(OH)₂ → RPO₃H* + ½ H₂", "notation": "* marks what is on the face, and a negative energy is downhill from the clean face and the gas. A tilt is from the face's normal, and the thickness runs from the clean face's highest atom to each molecule's highest, both other than H, and is averaged over the cell's molecules. The change of work function is that of the vacuum level over the face, against that under the slab.", "layers": [{"molecules_per_nm²": 4.48, "area_per_molecule_Å²": 22.3, "molecules_in_the_cell": 2, "k_points": "6×6", "energy_of_the_equation_per_molecule_eV": {"rev-vdW-DF2": -3.92, "r²SCAN+rVV10": -4.29, "optB88-vdW": -4.51, "BEEF-vdW": -3.3}, "energy_per_area_in_rev-vdW-DF2_eV_per_nm²": -17.6, "change_of_work_function_eV": {"rev-vdW-DF2": 0.37, "r²SCAN+rVV10": 0.53, "optB88-vdW": 0.42, "BEEF-vdW": 0.52}, "work_function_of_the_clean_slab_eV": {"rev-vdW-DF2": 3.19, "r²SCAN+rVV10": 2.78, "optB88-vdW": 3.18, "BEEF-vdW": 3.14}, "tilt_of_each_tail_degrees": [38, 40], "thickness_Å": 14.2, "gauche_bonds_within_the_cell's_tails": 0, "each_molecule's_bonds_to_the_face_Å": ["O–Ti 2.04, O–Ti 2.10", "O–Ti 2.02, O–Ti 2.11"], "packings_relaxed_with_the_potential": 236, "DFT's_other_packings_above_it_eV_per_molecule": [0.13, 0.24]}, {"molecules_per_nm²": 3.74, "area_per_molecule_Å²": 26.8, "molecules_in_the_cell": 1, "k_points": "7×10", "energy_of_the_equation_per_molecule_eV": {"rev-vdW-DF2": -3.88, "r²SCAN+rVV10": -4.23, "optB88-vdW": -4.45, "BEEF-vdW": -3.27}, "energy_per_area_in_rev-vdW-DF2_eV_per_nm²": -14.5, "change_of_work_function_eV": {"rev-vdW-DF2": 0.51, "r²SCAN+rVV10": 0.64, "optB88-vdW": 0.56, "BEEF-vdW": 0.64}, "work_function_of_the_clean_slab_eV": {"rev-vdW-DF2": 3.2, "r²SCAN+rVV10": 2.8, "optB88-vdW": 3.2, "BEEF-vdW": 3.15}, "tilt_of_each_tail_degrees": [50], "thickness_Å": 12.5, "gauche_bonds_within_the_cell's_tails": 0, "each_molecule's_bonds_to_the_face_Å": ["O–Ti 2.07, O–Ti 2.08"], "packings_relaxed_with_the_potential": 240, "DFT's_other_packings_above_it_eV_per_molecule": [0.06, 0.07]}, {"molecules_per_nm²": 3.2, "area_per_molecule_Å²": 31.2, "molecules_in_the_cell": 2, "k_points": "5×6", "energy_of_the_equation_per_molecule_eV": {"rev-vdW-DF2": -3.83, "r²SCAN+rVV10": -4.18, "optB88-vdW": -4.38, "BEEF-vdW": -3.31}, "energy_per_area_in_rev-vdW-DF2_eV_per_nm²": -12.3, "change_of_work_function_eV": {"rev-vdW-DF2": 0.32, "r²SCAN+rVV10": 0.45, "optB88-vdW": 0.36, "BEEF-vdW": 0.43}, "work_function_of_the_clean_slab_eV": {"rev-vdW-DF2": 3.18, "r²SCAN+rVV10": 2.79, "optB88-vdW": 3.19, "BEEF-vdW": 3.14}, "tilt_of_each_tail_degrees": [57, 55], "thickness_Å": 11.3, "gauche_bonds_within_the_cell's_tails": 0, "each_molecule's_bonds_to_the_face_Å": ["O–Ti 2.03, O–Ti 2.13", "O–Ti 2.04, O–Ti 2.14"], "packings_relaxed_with_the_potential": 240, "DFT's_other_packings_above_it_eV_per_molecule": [0.06, 0.07, 0.3]}], "between_the_densities": {"molecules_per_nm²_with_the_lowest_energy_per_molecule": {"rev-vdW-DF2": 4.48, "r²SCAN+rVV10": 4.48, "optB88-vdW": 4.48, "BEEF-vdW": 3.2}, "one_density_is_within_0.05_eV_of_the_lowest_in_every_method": true, "energy_of_each_added_molecule_eV": {"from 3.20 to 3.74 per nm²": {"rev-vdW-DF2": -4.2, "r²SCAN+rVV10": -4.5, "optB88-vdW": -4.9, "BEEF-vdW": -3.0}, "from 3.74 to 4.48 per nm²": {"rev-vdW-DF2": -4.1, "r²SCAN+rVV10": -4.6, "optB88-vdW": -4.8, "BEEF-vdW": -3.5}}, "note": "An added molecule's energy is a small difference between two layers, which magnifies their errors several times."}, "structure_of_one_layer": {"molecules_per_nm²": 4.48, "cell_Å": [[5.799, 3.314, 0.0], [-3.314, 5.799, 0.0], [0.0, 0.0, 42.0]], "atoms_Å": ["Ti -0.41 2.07 1.00 held", "N 1.66 2.49 1.00 held", "Ti 1.66 2.49 3.11 held", "N 3.73 2.90 3.11 held", "Ti 3.73 2.93 5.22", "N -0.00 -0.00 5.26", "Ti -0.01 -0.00 7.39", "N 2.89 7.02 7.30", "Ti 1.24 4.56 1.00 held", "N 3.31 4.97 1.00 held", "Ti 3.31 4.97 3.11 held", "N -0.41 2.07 3.11 held", "Ti -0.42 2.07 5.24", "N 1.66 2.48 5.26", "Ti 1.66 2.50 7.37", "N -1.24 6.23 7.34", "Ti 2.90 7.04 1.00 held", "N -0.83 4.14 1.00 held", "Ti -0.83 4.14 3.11 held", "N 1.24 4.56 3.11 held", "Ti 1.24 4.53 5.23", "N 3.31 4.97 5.26", "Ti 3.33 4.97 7.40", "N 3.74 2.89 7.30", "Ti -1.24 6.21 1.00 held", "N 0.83 6.63 1.00 held", "Ti 0.83 6.63 3.11 held", "N 2.90 7.04 3.11 held", "Ti 2.93 7.03 5.22", "N -0.82 4.15 5.26", "Ti -0.84 4.14 7.38", "N -0.41 2.07 7.35", "Ti 3.73 2.90 1.00 held", "N 0.00 0.00 1.00 held", "Ti 0.00 0.00 3.11 held", "N -1.24 6.21 3.11 held", "Ti -1.27 6.22 5.24", "N 0.83 6.63 5.24", "Ti 0.83 6.62 7.22", "N 1.23 4.57 7.33", "O 2.31 -1.52 9.47", "P 1.24 -0.71 10.25", "O 0.03 -0.29 9.41", "O 1.94 0.55 10.87", "C 0.72 -1.64 11.69", "C 1.85 -2.24 12.54", "C 1.28 -2.86 13.81", "C 2.28 -3.70 14.61", "C 1.64 -4.36 15.83", "C 2.59 -5.28 16.61", "C 1.92 -5.95 17.80", "C 2.86 -6.89 18.57", "C 2.23 -7.55 19.79", "C 3.18 -8.50 20.51", "C 2.56 -9.17 21.74", "H 1.89 1.39 10.27", "H 0.03 -2.43 11.35", "H 0.14 -0.93 12.31", "H 2.39 -3.00 11.94", "H 2.60 -1.47 12.79", "H 0.88 -2.06 14.46", "H 0.41 -3.49 13.55", "H 3.14 -3.08 14.92", "H 2.70 -4.49 13.95", "H 1.26 -3.57 16.51", "H 0.75 -4.94 15.51", "H 3.47 -4.70 16.95", "H 2.98 -6.05 15.92", "H 1.04 -6.53 17.46", "H 1.53 -5.18 18.49", "H 3.76 -6.32 18.88", "H 3.23 -7.67 17.88", "H 1.88 -6.77 20.49", "H 1.32 -8.10 19.48", "H 3.52 -9.28 19.80", "H 4.09 -7.95 20.81", "H 1.65 -9.74 21.46", "H 2.26 -8.42 22.49", "H 3.26 -9.87 22.22", "O 3.26 4.84 9.41", "P 2.39 3.90 10.25", "O 1.86 2.67 9.46", "O 1.16 4.68 10.85", "C 3.33 3.29 11.66", "C 2.53 2.73 12.85", "C 3.38 1.74 13.65", "C 2.67 1.07 14.81", "C 3.59 0.11 15.57", "C 2.95 -0.58 16.77", "C 3.91 -1.50 17.53", "C 3.27 -2.17 18.75", "C 4.22 -3.09 19.52", "C 3.56 -3.76 20.73", "C 4.51 -4.67 21.50", "H 0.31 4.53 10.29", "H 4.02 4.09 11.97", "H 3.96 2.50 11.22", "H 2.18 3.56 13.49", "H 1.62 2.21 12.49", "H 3.75 0.96 12.95", "H 4.28 2.27 14.03", "H 1.79 0.51 14.44", "H 2.27 1.83 15.51", "H 3.97 -0.66 14.87", "H 4.49 0.67 15.91", "H 2.07 -1.15 16.44", "H 2.56 0.20 17.47", "H 4.80 -0.92 17.85", "H 4.29 -2.27 16.84", "H 2.39 -2.75 18.42", "H 2.88 -1.39 19.43", "H 4.61 -3.87 18.84", "H 5.10 -2.51 19.86", "H 3.16 -2.97 21.41", "H 2.68 -4.33 20.39", "H 5.37 -4.10 21.89", "H 4.91 -5.47 20.85", "H 4.01 -5.15 22.36"]}, "run_times": ["rev-vdW-DF2 relaxation of a molecule in VASP, with the learned potential PET-MAD-S choosing the steps, 4 runs (40 atoms): 436 to 760 s each on 32 vCPUs (AMD EPYC).", "single points of a molecule in VASP, in rev-vdW-DF2, optB88-vdW, BEEF-vdW (40 atoms): 299 s on 32 vCPUs (Intel Xeon).", "single points of a molecule in VASP, in r²SCAN+rVV10 (40 atoms): 511 s on 32 vCPUs (AMD EPYC).", "rev-vdW-DF2 relaxation of a molecule in VASP, with the learned potential PET-MAD-S choosing the steps (2 atoms): 160 s on 8 vCPUs (AMD EPYC).", "single points of a molecule in VASP, in rev-vdW-DF2, optB88-vdW, BEEF-vdW (2 atoms): 206 s on 8 vCPUs (AMD EPYC).", "single points of a molecule in VASP, in r²SCAN+rVV10 (2 atoms): 183 s on 8 vCPUs (AMD EPYC).", "search over packings with the learned potential PET-MAD-S and D3, 12 runs (64 to 134 atoms): 311 to 1,184 s each on 32 vCPUs (AMD EPYC, Intel Xeon).", "rev-vdW-DF2 relaxation in VASP, with the learned potential PET-MAD-S choosing the steps, 13 runs (56 to 134 atoms): 1,387 to 7,775 s each on 32 vCPUs (AMD EPYC, Intel Xeon).", "rev-vdW-DF2 relaxation in VASP, with the learned potential PET-MAD-S choosing the steps, 5 runs (24 to 40 atoms): 1,308 to 7,498 s each on 16 vCPUs (AMD EPYC, Intel Xeon).", "single points in VASP, in rev-vdW-DF2, optB88-vdW, BEEF-vdW, 5 runs (56 to 134 atoms): 2,404 to 7,110 s each on 32 vCPUs (AMD EPYC, Intel Xeon).", "single points in VASP, in rev-vdW-DF2, optB88-vdW, BEEF-vdW, 3 runs (24 to 40 atoms): 1,987 to 7,409 s each on 16 vCPUs (AMD EPYC).", "single points in VASP, in r²SCAN+rVV10, 6 runs (24 to 134 atoms): 3,061 to 18,796 s each on 32 vCPUs (AMD EPYC).", "single points in VASP, in rev-vdW-DF2, with spin, 3 runs (63 to 134 atoms): 759 to 3,512 s each on 32 vCPUs (AMD EPYC, Intel Xeon).", "search over packings with the learned potential PET-MAD-S and D3, 6 runs (36 to 63 atoms): 160 to 404 s each on 16 vCPUs (AMD EPYC, Intel Xeon)."]}